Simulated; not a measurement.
{"reaction": "MoO2Br2 + NH3 → MoO(NH2)(OH)Br2", "what": "Addition in the gas: the H–NH2 bond of NH3 adds across Mo=O, with NH2 going to Mo.", "about": "One reaction of two uncharged molecules in the gas. The first is a precursor for atomic layer or chemical vapour deposition, a fragment of one or the product of its earlier exchanges, and the other a co-reactant, etchant, by-product or radical that it may meet. Such reactions run where doses overlap, and are only analogues of those on a surface. The reaction was listed by rule, so the same pair may react faster in another way, and its molecules may never have been made. Each is taken as a monomer, though some, such as BH3 and many of Al's, dimerise. Formulas show which atoms are joined, and no multiple bonds.", "method": {"program": "PySCF 2.15.1, in Gaussian basis sets with density fitting. Elements beyond Kr have scalar-relativistic core potentials, and lighter ones no relativity.", "search": "The learned potential OrbMol-v2 searched each molecule's shapes, conformers and spins. It sought the path from random guesses with the bonds half made, and by drawing the free molecules together, and followed each saddle down on both sides. Isomers of one complex are taken to interconvert freely.", "structures": "The lowest few forms of each molecule and the lowest path's saddles were relaxed in ωB97X-D3(BJ), in def2-TZVP with def2-SVP on C and H. So were that path's intermediates, and the reactants' complex and the deepest one where the potential binds them by over 34 kJ/mol, in one whole spin. That functional also gave the harmonic vibrations (by finite differences), the dipoles, the Mayer bond orders and the Hirshfeld charges, whose free atoms are spherical, spin-restricted Hartree–Fock ones.", "energies": "Single points on those structures in def2-TZVPD, with no counterpoise correction. ωB97M-V is the main method, and each molecule has the spin that is lowest in it. Open shells are unrestricted, and so is a singlet saddle, pair's complex or molecule with a partly filled d shell, where ωB97X-D3(BJ) finds that lower. Those states were tested for stability only in that functional, from which the others start. The d⁰ molecules of Cr, Ru and Os were tested too, unless a doubt says otherwise, but are taken as open shells only where all four functionals prefer that by 8 kJ/mol or more, since exact exchange favours it. Other singlet molecules are restricted and untested. r²SCAN has no exact exchange, and usually puts barriers too low. Spin–orbit coupling is left out, but for the levels of free O, OH and halogen atoms, which are from separate first-order PBE0 runs in our DFT code.", "CCSD(T)": "On restricted Hartree–Fock orbitals with a frozen core, in def2-TZVPP, plus MP2's change on going to def2-QZVPP. It isn't extrapolated to a complete basis. Transition metals' outer s and p shells, and the d shells of Ga to Br and In to I, are correlated in these valence bases with no counterpoise correction, which overbinds their saddles and complexes (by up to 26 kJ/mol, or 39%, in a few tests in MP2).", "thermal_terms": "Ideal gases at 1 bar, of rigid rotors with unscaled harmonic vibrations, each in one conformer. The entropy of modes under about 100 cm⁻¹ is damped by Grimme's formula. All the methods share these terms.", "rates": "Transition-state theory from the free reactants over each saddle, with Eckart's tunnelling. That is in series with their meeting, as hard spheres 5 Å across, and with the products' parting, by detailed balance with such a meeting (or for a single product, with its falling apart at kT/h). They're forward rates, in the limit of high pressure, with any complex in a steady state. An error of 10 kJ/mol changes one eightfold at 300 °C. The shared entropies' error can be tenfold too, and isn't in the spread."}, "known_errors": ["Against measurements on small molecules, ωB97M-V missed three of our five marks. Its reaction enthalpies are off by 7 kJ/mol on average (8%) in 27 cases with no transition metal, which passed, and by 20 (24%) in 14 with one, which missed. Its 16 rates of abstraction are off threefold on average, which passed. Its 12 other rates are off twentyfold, and their changes between like cases by 106%, which missed. The worst are its only two of transition metals: Ti(NMe2)4 with NH3 is ten million times too slow, for no known reason, and Fe(CO)4 with H2, which changes spin, 20,000 times too fast. Its 20 activation energies are off by 7 kJ/mol (42%), which missed. In that order CCSD(T), which lacks that Ti case, is off by 6%, 16%, elevenfold, eightfold and 21%. Four more cases have no calculated rate. Nearly all the rates are of silanes and germanes, and none is of Mo, W, Ru, Rh or Ir, nor of an exchange between centres, a silylation, an addition to an oxo or a transfer of O.", "In 47 random cases with a rate, most of them small, a separate search from other random starts gave one over ten times higher in 1 (2%), by 300,000 times, and over ten times lower in 2.", "DFT refines only the potential's lowest saddle for a stage, unless that fails. "], "molecules": {"MoO2Br2": {"spin": "singlet", "charges_e": ["Mo +0.83"], "dipole_D": 1.25, "symmetry_number": 2}, "NH3": {"spin": "singlet", "reacting_bonds": ["H–N 1.01 Å, order 1.00"], "dipole_D": 1.7, "symmetry_number": 3}, "MoO(NH2)(OH)Br2": {"spin": "singlet", "reacting_bonds": ["Mo–N 1.91 Å, order 1.29", "H–O 0.97 Å, order 0.94"], "charges_e": ["Mo +0.84"], "dipole_D": 2.38, "symmetry_number": 1}}, "the_parted_bond_in_the_product": "H–N 4.14 Å, order 0.00", "reaction_enthalpy_at_298_K_kJ_mol": {"ωB97M-V": 23.7, "PW6B95-D3(BJ)": 23.8, "PBE0-D3(BJ)": 18.6, "r²SCAN-D4": 18.0, "CCSD(T)": 33.5, "range": "15.5 kJ/mol, 66% of their mean size", "signs": "agree"}, "of_which_zero_point_kJ_mol": 6.2, "reaction_entropy_at_298_K_J_mol_K": -142.3, "ωB97M-V_reaction_free_energy_at_1_bar_kJ_mol": {"100 °C": 76.9, "200 °C": 90.9, "300 °C": 104.6, "400 °C": 118.0}, "paths": [{"whole_spin": "singlet", "tries": 192, "path": "The lowest found. A lower one may exist.", "stages": [{"saddle_between": "the reactants' complex and the product, by descents in DFT", "imaginary_mode_cm-1": "1195i", "enthalpy_over_the_free_reactants_at_298_K_kJ_mol": {"ωB97M-V": 98.8, "PW6B95-D3(BJ)": 96.4, "PBE0-D3(BJ)": 85.8, "r²SCAN-D4": 82.1, "CCSD(T)": 104.4, "range": "22.3 kJ/mol, 24% of their mean size", "signs": "agree"}, "of_which_zero_point_kJ_mol": -1.4, "entropy_at_298_K_J_mol_K": -150.9, "parting": ["H–N 1.43 Å, order 0.29"], "forming": ["Mo–N 2.15 Å, order 0.82", "H–O 1.11 Å, order 0.61"], "charge_on_the_first_reactants_atoms_e": -0.05, "structure_Å": "Mo 0.00 0.00 0.00; Br -1.44 1.78 -0.71; Br -1.46 -1.73 -0.93; O 1.59 0.82 -0.17; O -0.19 -0.25 1.61; N 1.45 -1.32 -0.87; H 1.11 -1.96 -1.58; H 1.90 -1.89 -0.15; H 2.00 -0.01 -0.80"}], "lowest_complexes_found": [{"what": "the reactants' complex", "enthalpy_over_the_free_reactants_at_298_K_kJ_mol": {"ωB97M-V": -66.0, "PW6B95-D3(BJ)": -60.8, "PBE0-D3(BJ)": -65.4, "r²SCAN-D4": -63.8, "range": "5.2 kJ/mol, 8% of their mean size", "signs": "agree"}, "entropy_at_298_K_J_mol_K": -144.2, "parting": ["H–N 1.02 Å, order 0.96"], "forming": ["Mo–N 2.29 Å, order 0.44", "H–O 2.81 Å, order 0.00"], "charge_on_the_first_reactants_atoms_e": -0.27}]}], "rates": {"°C": [100, 200, 300, 400], "log10_rate_constant_cm3_per_molecule_and_s": {"ωB97M-V": [-27.7, -24.8, -22.8, -21.4], "PW6B95-D3(BJ)": [-27.4, -24.5, -22.6, -21.2], "PBE0-D3(BJ)": [-25.9, -23.3, -21.6, -20.4], "r²SCAN-D4": [-25.4, -22.9, -21.3, -20.1], "CCSD(T)": [-28.5, -25.4, -23.3, -21.8], "range": [3.1, 2.5, 2.0, 1.7]}, "ωB97M-V_log10_chance_per_collision": [-18.4, -15.6, -13.6, -12.2], "ωB97M-V_limited_at_300_°C_by": "a saddle", "ωB97M-V_tunnelling_factor_at_the_highest_saddle": [2.9, 1.8, 1.5, 1.3]}, "doubts": ["A single product has to lose its energy in collisions, so at a reactor's low pressure the rate can be far lower, or the product may fall apart in another way."], "run_times": ["search over shapes, conformers and spins, with the learned potential OrbMol-v2, 3 runs (4 to 9 atoms): 12 to 43 s each on 4 vCPUs (AMD EPYC).", "ωB97X-D3(BJ) relaxations and vibrations, and single points in four functionals, in PySCF, 2 runs (5 to 9 atoms): 280 to 1,097 s each on 8 vCPUs (AMD EPYC).", "ωB97X-D3(BJ) relaxations and vibrations, and single points in four functionals, in PySCF (4 atoms): 16 s on 4 vCPUs (AMD EPYC).", "search for a reaction's path, with the learned potential OrbMol-v2, 2 runs (9 atoms): 183 to 326 s each on 16 vCPUs (AMD EPYC).", "ωB97X-D3(BJ) saddle search and vibrations, and single points in four functionals, in PySCF (9 atoms): 1,501 s on 8 vCPUs (AMD EPYC).", "ωB97X-D3(BJ) relaxation of a complex, its vibrations, and single points in four functionals, in PySCF (9 atoms): 826 s on 8 vCPUs (AMD EPYC).", "CCSD(T) in a triple-zeta basis, and MP2 in that and a quadruple-zeta one, in PySCF, 2 runs (9 atoms): 1,484 to 1,980 s each on 16 vCPUs (AMD EPYC, Intel Xeon).", "CCSD(T) in a triple-zeta basis, and MP2 in that and a quadruple-zeta one, in PySCF (5 atoms): 796 s on 8 vCPUs (AMD EPYC).", "CCSD(T) in a triple-zeta basis, and MP2 in that and a quadruple-zeta one, in PySCF (4 atoms): 8 s on 4 vCPUs (AMD EPYC)."]}